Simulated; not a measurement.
{"series": "Adsorption of CH4 on fluorinated SiO₂", "what_changes": "its form and face", "about": "These values are gathered from the members' own records, and the series may have further members that aren't given here. A pair of members is compared in the methods that have both. The methods disagree on it if two put it in opposite orders, each by more than any stated margin, and it's otherwise too close to tell if one is within that margin. Signs are counted likewise. A percentage is null where the mean size is within the margin. Agreement between methods doesn't show that they're right.", "quantities": [{"quantity": "adsorption energy, in eV", "methods_and_checks": ["Plane-wave PAW DFT, with one adsorbate in a periodic slab's cell. A learned potential proposed the poses, r²SCAN+rVV10 relaxed the best, and the other functionals took its lowest structure, which they relaxed again on metals and left as it was elsewhere, so another form may be lower in them. Each value is for the lowest structure found in which the adsorbate stays whole, counted from the clean slab and the free adsorbate, and is negative for binding. A member that reacted in every start, or in effect in its lowest structure, is missing. Reactions weren't searched for and no barrier was calculated, so a member with no remark on a lower product may be only metastable too. Members can also differ in their cell, as each one's coverage shows, and unlike surfaces in their slab's thickness and in how fully they're ended."], "members": [{"member": "α-quartz SiO₂(0001) with 9.7 F per nm²", "note": "0.7 per nm²; no bond to the surface; its class is unchecked against measurements", "r²SCAN+rVV10": -0.14, "rev-vdW-DF2": -0.1, "RPBE-D3": -0.12, "HSE06-D3": -0.13, "ωB97M-V": -0.13}, {"member": "α-cristobalite SiO₂(101) with 4.9 F per nm²", "note": "0.6 per nm²; no bond to the surface; its class is unchecked against measurements", "r²SCAN+rVV10": -0.16, "rev-vdW-DF2": -0.13, "RPBE-D3": -0.16, "HSE06-D3": -0.16, "ωB97M-V": -0.16}, {"member": "amorphous SiO₂ with 4.1 F per nm²", "note": "0.7 per nm²; no bond to the surface, reaching below the outermost atoms; counted from a metastable form of the clean slab; its class is unchecked against measurements", "r²SCAN+rVV10": -0.2, "rev-vdW-DF2": -0.19, "RPBE-D3": -0.21, "HSE06-D3": -0.24, "ωB97M-V": -0.22}], "agreement": {"margin": 0.05, "all methods": {"on_each_member's_sign": {"agree": 3, "disagree": 0}, "on_each_pair's_order": {"agree": 1, "disagree": 0, "too_close_to_tell": 2}}, "rev-vdW-DF2 against r²SCAN+rVV10": {"on_each_member's_sign": {"agree": 3, "disagree": 0}, "on_each_pair's_order": {"agree": 1, "disagree": 0, "too_close_to_tell": 2}, "mean_difference": 0.0267, "mean_absolute_difference_as_percent_of_the_mean_size": 16.0, "mean_absolute_difference_in_changes_between_members_as_percent_of_their_mean_size": null}, "RPBE-D3 against r²SCAN+rVV10": {"on_each_member's_sign": {"agree": 3, "disagree": 0}, "on_each_pair's_order": {"agree": 1, "disagree": 0, "too_close_to_tell": 2}, "mean_difference": 0.00333, "mean_absolute_difference_as_percent_of_the_mean_size": 6.0, "mean_absolute_difference_in_changes_between_members_as_percent_of_their_mean_size": null}, "HSE06-D3 against r²SCAN+rVV10": {"on_each_member's_sign": {"agree": 3, "disagree": 0}, "on_each_pair's_order": {"agree": 1, "disagree": 0, "too_close_to_tell": 2}, "mean_difference": -0.01, "mean_absolute_difference_as_percent_of_the_mean_size": 10.0, "mean_absolute_difference_in_changes_between_members_as_percent_of_their_mean_size": null}, "ωB97M-V against r²SCAN+rVV10": {"on_each_member's_sign": {"agree": 3, "disagree": 0}, "on_each_pair's_order": {"agree": 1, "disagree": 0, "too_close_to_tell": 2}, "mean_difference": -0.00333, "mean_absolute_difference_as_percent_of_the_mean_size": 6.0, "mean_absolute_difference_in_changes_between_members_as_percent_of_their_mean_size": null}}}]}